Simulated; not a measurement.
{"formula": "LaMg2Ru", "space_group": "Pnma", "property": "plasma frequency and Fermi velocity", "method": {"name": "r²SCAN", "program": "Our DFT code and BoltzTraP2 26.3.1", "known_error": "In our tests on 28 metals, its plasma frequencies missed the measured ones by 13% in the median and were mostly too high, most of all in the magnets Fe and FeSn, at 1.7 and 2.6 times the measured."}, "notes": ["BoltzTraP2 interpolated the bands from 666 irreducible k-points. The sums over the Fermi surface are at 300 K, without spin–orbit coupling. The plasma frequency is Drude's, unscreened. All electrons are taken to have one mean free path λ, which isn't calculated. Correlations that make electrons heavier are left out."], "structure": {"cell": {"a": 7.508, "b": 8.385, "c": 5.977}, "sites": [["La", "4c", 0.0569, 0.25, 0.0999], ["Mg", "8d", 0.1573, 0.0657, 0.6145], ["Ru", "4c", 0.3383, 0.25, 0.9268]], "relaxed_in": "r²SCAN", "starting_structure": "a guess, made by putting other elements into another crystal's structure, and relaxing or resizing it with learned potentials"}, "values": {"plasma_frequency_eV": 2.62, "rms_fermi_velocity_1e5_m_per_s": 3.85, "resistivity_times_mean_free_path_1e-16_ohm_m2": 29.1, "lowest_plasma_frequency_eV": 2.46, "highest_plasma_frequency_eV": 2.85, "resistivity_times_mean_free_path_along_best_axis_1e-16_ohm_m2": 25.5, "resistivity_times_mean_free_path_along_worst_axis_1e-16_ohm_m2": 31.3}, "ground_state": {"method": "r²SCAN", "program": "our DFT code", "energy_above_hull_meV_per_atom": 0, "magnetic_order": "none"}, "notes_on_the_results": {"notes": ["The plasma frequency is 2.85 eV along b, 2.55 along a and 2.46 along c, with a root mean square of 2.62. On their own k-mesh, these sums have 0.42 states per eV and atom at the Fermi level.", "The resistivity times λ is 25.5 × 10⁻¹⁶ Ω m² along b, 31.2 along c and 31.3 along a, with a harmonic mean of 29.1.", "The remaining notes are on the crystal's structure and ground state.", "An estimate puts this formula's other structure higher. It rests on a stored DFT result in ABINIT's r²SCAN, shifted by a fit to the scale of our DFT code's r²SCAN. Only the shift depends on a structure that a learned potential relaxed."]}, "run_times": {"this_property": ["Our DFT code, r²SCAN single point with band energies, 7 runs (16 atoms, 120 k-points): from 15 s (bands at 48 k-points) to 60 s (bands at 320 k-points) on 16 vCPUs, summing to 3.6 min.", "BoltzTraP2, band interpolation and Boltzmann transport, 4 runs (16 atoms, 8 bands): from 2 s (48 irreducible k-points) to 4 s (666 irreducible k-points) on 4 vCPUs (Intel Xeon), summing to 11 s.", "Together these used 59 vCPU-minutes."]}}